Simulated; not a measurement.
{"series": "Local modes of an interstitial H paired with another defect, in diamond", "what_changes": "the partner, with the pair's charge", "about": "These values are gathered from the members' own records, and the series may have further members that aren't given here. A pair of members is compared in the methods that have both. The methods disagree on it if two put it in opposite orders, each by more than any stated margin, and it's otherwise too close to tell if one is within that margin. Signs are counted likewise. A percentage is null where the mean size is within the margin. Agreement between methods doesn't show that they're right.", "quantities": [{"quantity": "the harmonic wavenumber of the highest local vibrational mode of the defect's light atoms and their neighbours, in cm⁻¹", "methods_and_checks": ["Plane-wave PAW DFT in VASP, by finite displacements, in cells of 64 to 224 sites. Each method relaxes the defect itself, on one fixed lattice. A mode counts as local only outside the host's phonon bands, so a defect with none may still vibrate faster than one whose mode lies in a gap between them. Another method's value is for the mode that is highest in r²SCAN, though it may not be that method's own highest. It's r²SCAN's value times their ratio, which may be from a smaller cell or fewer k-points. A small v is a vacancy. For modes of H, r²SCAN passed a check against 43 measured lines, mostly stretches, in Si, Ge, III–V and II–VI compounds and oxides. Taking the anharmonic fundamental where one is given, it was 3.3% off on average and 12% at worst, and its changes between defects in one host were 15% off, with the right sign in all 61 that were over 3%. Ten of those stretches have only a harmonic value, which was 5% too high on average. With the same anharmonic shifts, HSE06 was about 4% off (mostly too high), PBEsol 6% (mostly too low) and RPBE 3%."], "members": [{"member": "v_C–H_i(-1)", "note": "In r²SCAN it lies 128% above the host's phonon bands. The light atom with the largest share is H (92%), which is nearest to C at 1.07 Å.", "r²SCAN": 3072.0, "HSE06": 3110.0, "PBEsol": 2927.0, "RPBE": 3031.0}, {"member": "v_C–H_i(-2)", "note": "In r²SCAN it lies 106% above the host's phonon bands. The light atom with the largest share is H (92%), which is nearest to C at 1.10 Å.", "r²SCAN": 2782.0, "PBEsol": 2552.0, "RPBE": 2702.0}, {"member": "H_i–H_i(0)", "note": "In r²SCAN it lies 183% above the host's phonon bands. The light atom with the largest share is H (73%), which is nearest to C at 1.02 Å and C at 1.34 Å.", "r²SCAN": 3824.0, "HSE06": 3884.0, "PBEsol": 3706.0, "RPBE": 3765.0}, {"member": "Be_C–H_i(-1)", "note": "In r²SCAN it lies 112% above the host's phonon bands. The light atom with the largest share is H (93%), which is nearest to C at 1.12 Å and Be at 1.22 Å.", "r²SCAN": 2855.0, "HSE06": 2866.0, "PBEsol": 2694.0, "RPBE": 2737.0}, {"member": "Be_C–H_i(0)", "note": "In r²SCAN it lies 116% above the host's phonon bands. The light atom with the largest share is H (94%), which is nearest to C at 1.10 Å and Be at 1.24 Å. It's sensitive to the cell's size.", "r²SCAN": 2918.0, "PBEsol": 2628.0, "RPBE": 2747.0}, {"member": "B_C–H_i(0)", "note": "In r²SCAN it lies 107% above the host's phonon bands. The light atom with the largest share is H (94%), which is nearest to C at 1.13 Å and B at 1.19 Å.", "r²SCAN": 2799.0, "HSE06": 2775.0, "PBEsol": 2580.0, "RPBE": 2628.0}, {"member": "C_i–H_i(+1)", "note": "In r²SCAN it lies 181% above the host's phonon bands. The light atom with the largest share is H (94%), which is nearest to C at 1.01 Å.", "r²SCAN": 3797.0, "HSE06": 3823.0, "PBEsol": 3649.0, "RPBE": 3712.0}, {"member": "C_i–H_i(-1)", "note": "In r²SCAN it lies 181% above the host's phonon bands. The light atom with the largest share is H (94%), which is nearest to C at 1.01 Å.", "r²SCAN": 3796.0, "HSE06": 3826.0, "PBEsol": 3649.0, "RPBE": 3708.0}, {"member": "C_i–H_i(0)", "note": "In r²SCAN it lies 181% above the host's phonon bands. The light atom with the largest share is H (94%), which is nearest to C at 1.01 Å.", "r²SCAN": 3793.0, "HSE06": 3822.0, "PBEsol": 3647.0, "RPBE": 3707.0}, {"member": "N_C–H_i(+1)", "note": "In r²SCAN it lies 93% above the host's phonon bands. The light atom with the largest share is H (97%), which is nearest to N at 1.08 Å and C at 1.18 Å.", "r²SCAN": 2599.0, "HSE06": 2660.0, "PBEsol": 2679.0, "RPBE": 2627.0}, {"member": "N_C–H_i(0)", "note": "In r²SCAN it lies 149% above the host's phonon bands. The light atom with the largest share is H (94%), which is nearest to C at 1.04 Å and N at 1.30 Å.", "r²SCAN": 3359.0, "HSE06": 3402.0, "PBEsol": 3263.0, "RPBE": 3325.0}, {"member": "Mg_C–H_i(+1)", "note": "In r²SCAN it lies 205% above the host's phonon bands. The light atom with the largest share is H (95%), which is nearest to C at 1.02 Å and Mg at 1.58 Å.", "r²SCAN": 4116.0, "HSE06": 4128.0, "PBEsol": 3870.0, "RPBE": 4096.0}, {"member": "Mg_C–H_i(-1)", "note": "In r²SCAN it lies 189% above the host's phonon bands. The light atom with the largest share is H (95%), which is nearest to C at 1.03 Å and Mg at 1.56 Å. It's sensitive to the cell's size.", "r²SCAN": 3897.0, "RPBE": 3509.0}, {"member": "Mg_C–H_i(0)", "note": "In r²SCAN it lies 173% above the host's phonon bands. The light atom with the largest share is H (95%), which is nearest to C at 1.04 Å and Mg at 1.57 Å.", "r²SCAN": 3685.0, "RPBE": 3351.0}, {"member": "Al_C–H_i(0)", "note": "In r²SCAN it lies 112% above the host's phonon bands. The light atom with the largest share is H (94%), which is nearest to C at 1.10 Å and Al at 1.45 Å.", "r²SCAN": 2854.0, "HSE06": 2891.0, "PBEsol": 2542.0, "RPBE": 2663.0}, {"member": "Si_C–H_i(+1)", "note": "In r²SCAN it lies 133% above the host's phonon bands. The light atom with the largest share is H (98%), which is nearest to C at 1.12 Å and C at 1.14 Å.", "r²SCAN": 3142.0, "HSE06": 2994.0, "PBEsol": 2852.0, "RPBE": 3003.0}, {"member": "Si_C–H_i(-1)", "note": "In r²SCAN it lies 104% above the host's phonon bands. The light atom with the largest share is H (98%), which is nearest to Si at 1.39 Å and C at 1.61 Å.", "r²SCAN": 2756.0, "HSE06": 2800.0, "PBEsol": 2637.0, "RPBE": 2682.0}, {"member": "S_C–H_i(+1)", "note": "In r²SCAN it lies 135% above the host's phonon bands. The light atom with the largest share is H (98%), which is nearest to S at 1.28 Å.", "r²SCAN": 3166.0, "HSE06": 3184.0, "PBEsol": 3029.0, "RPBE": 3075.0}, {"member": "S_C–H_i(-1)", "note": "In r²SCAN it lies 131% above the host's phonon bands. The light atom with the largest share is H (98%), which is nearest to S at 1.28 Å.", "r²SCAN": 3116.0, "HSE06": 3128.0, "PBEsol": 2973.0, "RPBE": 3014.0}, {"member": "S_C–H_i(0)", "note": "In r²SCAN it lies 133% above the host's phonon bands. The light atom with the largest share is H (98%), which is nearest to S at 1.28 Å.", "r²SCAN": 3140.0, "HSE06": 3160.0, "PBEsol": 3003.0, "RPBE": 3045.0}, {"member": "Ge_C–H_i(+1)", "note": "In r²SCAN it lies 133% above the host's phonon bands. The light atom with the largest share is H (98%), which is nearest to C at 1.12 Å and C at 1.15 Å.", "r²SCAN": 3141.0, "HSE06": 3001.0, "PBEsol": 2855.0, "RPBE": 3017.0}, {"member": "As_C–H_i(0)", "note": "In r²SCAN it lies 109% above the host's phonon bands. The light atom with the largest share is H (99%), which is nearest to As at 1.44 Å and C at 1.62 Å.", "r²SCAN": 2814.0, "HSE06": 2839.0, "PBEsol": 2683.0, "RPBE": 2726.0}, {"member": "Sn_C–H_i(+1)", "note": "In r²SCAN it lies 146% above the host's phonon bands. The light atom with the largest share is H (93%), which is nearest to C at 1.03 Å.", "r²SCAN": 3325.0, "HSE06": 3289.0, "PBEsol": 3047.0, "RPBE": 3175.0}], "agreement": {"margin": 10.0, "all methods": {"on_each_member's_sign": {"agree": 23, "disagree": 0}, "on_each_pair's_order": {"agree": 221, "disagree": 24, "too_close_to_tell": 8}}, "RPBE against r²SCAN": {"on_each_member's_sign": {"agree": 23, "disagree": 0}, "on_each_pair's_order": {"agree": 230, "disagree": 13, "too_close_to_tell": 10}, "mean_difference": -117.0, "mean_absolute_difference_as_percent_of_the_mean_size": 3.7, "mean_absolute_difference_in_changes_between_members_as_percent_of_their_mean_size": 18.5}, "PBEsol against r²SCAN": {"on_each_member's_sign": {"agree": 21, "disagree": 0}, "on_each_pair's_order": {"agree": 184, "disagree": 16, "too_close_to_tell": 10}, "mean_difference": -176.0, "mean_absolute_difference_as_percent_of_the_mean_size": 5.7, "mean_absolute_difference_in_changes_between_members_as_percent_of_their_mean_size": 20.1}, "HSE06 against r²SCAN": {"on_each_member's_sign": {"agree": 19, "disagree": 0}, "on_each_pair's_order": {"agree": 159, "disagree": 5, "too_close_to_tell": 7}, "mean_difference": 6.21, "mean_absolute_difference_as_percent_of_the_mean_size": 1.3, "mean_absolute_difference_in_changes_between_members_as_percent_of_their_mean_size": 11.2}}}]}